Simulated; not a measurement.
{"material": "P4/nmm LaOF(100) on Imma Zn₂SnO₄(001) [spinel (100)]", "family": "junctions of semiconductors and insulators", "design": {"substrate": "Zn2SnO4", "film": "LaOF", "fit": 1}, "method": "One abrupt interface between two stoichiometric slabs in vacuum, at 0 K, with the film strained to the substrate. Indices are on the axes of each space group's standard setting. Each crystal was relaxed beforehand in r²SCAN+rVV10 in VASP. The learned potential PET-MAD ranked its faces and endings, and with D3 chose the arrangement, and but for magnetic metals and some other magnets set the film's thinning and inner displacements and each slab's far face, which DFT holds as they are. r²SCAN+rVV10 in our DFT code (PAW, 480 eV, dipole correction) relaxed up to 6 Å on each side of the interface, and the same atoms of each slab alone, for up to three pairs of endings. The values are those of the pair with the highest work of separation less the cost of its two cuts, which is the potential's less what the bare slabs gain in DFT. Band edges are those of the unstrained bulk crystals in HSE06, plus any spin–orbit shift from r²SCAN in VASP, lined up by the atoms' potentials in each slab's middle, and followed to the interface along any field there.", "check_against_measurements": {"summary": "The valence offsets were compared with published measurements on 103 pairs, whatever face was measured, and the conduction offsets on 40, many of them derived from measured gaps. They were 0.91 and 0.93 eV off (root mean square). Half of the valence offsets were within 0.38 eV, but 19 missed by over 1 eV, and the worst by 3.9 eV. Sorted afterwards, those with a face that is said to be made neutral by a partly filled plane, or with a warning of a field, did no better than predicting no change, and those with a gap of over 6 eV were about 1.2 eV off. The work and the dipole are unchecked. About a fifth of the library was added after this comparison: most of its magnets, ordered alloys and semimetals, every crystal of over 24 atoms, and those with Pr, Nd or a noble gas.", "properties": {"valence offset": {"bar": "missed, with a mean error in a change of 0.92 eV, against a bar of 0.35 and 1.76 for predicting no change", "least_change_taken_as_resolved": "0.95 eV"}, "conduction offset": {"bar": "missed, with a mean error in a change of 0.70 eV, against a bar of 0.35 and 1.42 for predicting no change", "least_change_taken_as_resolved": "0.95 eV"}}}, "known_limit": "Our DFT code often warns that a k-mesh, which is shifted off Γ, lacks the crystal's symmetry. For 107 bulk crystals with that warning, the HSE06 gaps were within 0.1 eV of VASP's. Its effect on the slabs is untested.", "warnings": ["Zn₂SnO₄ is a small ordered cell, which stands for a crystal whose mixed atoms are usually disordered. Its gap and band edges may differ from a random one's by a few tenths of an eV.", "Nothing tests how far the two crystals would react in time, or whether this interface could be grown. Other faces, endings or oxygen contents can give very different values."], "caution": "Some of these results are doubtful; see the notes after them.", "substrate": {"formula": "Zn2SnO4", "space_group": "Imma", "lattice_lengths_A": [5.984, 6.236, 8.66], "face": "(001)", "cells_in_the_ending": 1, "outer_planes_before_relaxing": "Sn₂O₄, Zn at 1.2 Å, Zn₂O₄ at 2.2 Å", "on_the_relaxed_bare_face": "each element's outermost atom lies at a depth of 0.0 Å for O, 0.2 Å for Sn and 1.2 Å for Zn", "hse06_gap_eV": 2.82, "r2scan_rvv10_gap_without_spin_orbit_coupling_eV": 1.53, "spin_orbit_coupling_included": true, "bare_ionisation_energy_eV": 6.77, "bare_electron_affinity_eV": 3.95}, "film": {"formula": "LaOF", "space_group": "P4/nmm", "lattice_lengths_A": [4.059, 4.059, 5.797], "face": "(100)", "cells_in_the_ending": 1, "outer_planes_before_relaxing": "LaOF, LaOF at 2.0 Å", "on_the_relaxed_bare_face": "each element's outermost atom lies at a depth of 0.0 Å for O, 0.0 Å for F and 0.1 Å for La", "note": "The lattice lengths are the unstrained crystal's, and the bare levels the strained film's.", "hse06_gap_eV": 6.39, "r2scan_rvv10_gap_without_spin_orbit_coupling_eV": 5.02, "spin_orbit_coupling_included": true, "bare_ionisation_energy_eV": 5.85, "bare_electron_affinity_eV": -0.54}, "fit": "3 cells of LaOF(100) on 2 of Zn₂SnO₄(001), with [001] along [100], in 74.6 Å² and 249 atoms; the film is strained by +3.2% and +2.4% in the plane and −2.3% along its normal", "values": {"valence_offset_eV": -0.3, "conduction_offset_eV": 3.28, "work_of_separation_J_per_m2": 1.78, "shortest_distance_across_A": 1.97, "interface_dipole_eV": -1.22, "alignment": "straddling (type I), with the lower conduction edge in Zn₂SnO₄ and the higher valence edge in Zn₂SnO₄"}, "standard_errors": {}, "definitions": {"valence_offset_eV": "The film's valence edge less the substrate's.", "conduction_offset_eV": "The film's conduction edge less the substrate's.", "work_of_separation_J_per_m2": "The energy to part the interface into two relaxed slabs, with the film still strained.", "shortest_distance_across_A": "The shortest distance between an atom of the substrate and one of the film.", "interface_dipole_eV": "How far joining raises the film's levels against the substrate's, from where a common vacuum level puts them."}, "search": ["the learned potential PET-MAD, with D3's dispersion, relaxed 32 placings of 2 pairs of endings, and has a work of separation of 1.75 J/m² for this one", "Zn₂SnO₄ ends, before relaxing and in one cell of its face, in Sn₂O₄, Zn at 1.2 Å, Zn₂O₄ at 2.2 Å", "LaOF ends, before relaxing and in one cell of its face, in LaOF, LaOF at 2.0 Å", "Zn₂SnO₄'s indices are on its ordered cell's axes, and its (001) is the (100) face of its parent spinel"], "other_endings": ["in the same DFT with Zn₂SnO₄ ending in Zn, Zn₂O₄ at 0.9 Å, Zn at 1.9 Å, which ranks 0.27 J/m² behind: valence offset −0.35 eV, conduction offset +3.23 eV, dipole −1.42 eV and work of separation 1.49 J/m², with a bare ionisation energy of 6.92 eV for Zn₂SnO₄ and O–Zn nearest across (its joined cell's furthest atom, of O, moved 0.75 Å)"], "bonding": "shortest distance across 1.97 Å (O–Sn, the film's atom first); contacts within 1.17 times their covalent radii and 0.7 Å of both atoms' shortest: O–Sn 4.0 per nm² at 1.97–2.03 Å, La–O 10.7 per nm² at 2.45–3.03 Å", "structure": {"cell_A": [[5.984, 0.0, 0.0], [0.0, 12.472, 0.0], [0.0, 0.0, 56.0]], "symbols": "Zn O O Zn Zn O O Zn O O Sn Sn O O Zn O O Zn Zn O O Zn O O Sn Sn O O Zn O O Zn Zn O O Zn O O Sn Sn O O Zn O O Zn Zn O O Zn O O Sn Sn O O Zn O O Zn Zn O O Zn O O Sn Sn O O Zn O O Zn Zn O O Zn O O Sn Sn O O Zn O O Zn Zn O O Zn O O Sn Sn O O Zn O O Zn Zn O O Zn O O Sn Sn O O Zn O O Zn Zn O O Zn O O Sn Sn O O Zn O O Zn Zn O O Zn O O Sn Sn O O Zn O O Zn Zn O O Zn O O Sn Sn O O Zn O O Zn Zn O O Zn O O Sn Sn O O La O F La O F La O F La O F La O F La O F La O F La O F La O F La O F La O F La O F La O F La O F La O F La O F La O F La O F La O F La O F La O F La O F La O F La O F La O F La O F La O F", "substrate_atoms": 168, "positions_from_the_learned_potential_A": [[2.98, 4.68, 6.98], [5.98, 0.12, 7.23], [5.98, 2.99, 7.23], [1.31, 1.56, 7.37], [4.67, 1.56, 7.37], [2.99, 2.91, 7.42], [2.99, 0.2, 7.42], [5.98, 4.68, 8.1], [1.61, 1.56, 9.53], [4.38, 1.56, 9.53], [2.99, 3.1, 9.53], [2.99, 0.02, 9.53], [4.35, 4.68, 9.46], [1.63, 4.68, 9.46], [0.0, 1.56, 10.73], [2.99, 3.23, 11.56], [2.99, 6.12, 11.56], [4.49, 4.68, 11.66], [1.5, 4.68, 11.66], [0.0, 6.13, 11.78], [0.0, 3.22, 11.78], [2.99, 1.56, 12.6], [4.59, 4.68, 13.82], [1.4, 4.68, 13.82], [0.0, 0.0, 13.82], [0.0, 3.12, 13.82], [1.4, 1.56, 13.83], [4.59, 1.56, 13.83], [2.99, 4.68, 15.04], [0.0, 0.11, 15.86], [0.0, 3.01, 15.86], [1.5, 1.56, 15.99], [4.49, 1.56, 15.99], [2.99, 3.01, 16.11], [2.99, 0.11, 16.11], [0.0, 4.68, 16.93], [1.59, 1.56, 18.15], [4.39, 1.56, 18.15], [2.99, 3.12, 18.15], [2.99, 0.0, 18.15], [4.39, 4.68, 18.16], [1.59, 4.68, 18.16], [0.0, 1.56, 19.37], [2.99, 3.22, 20.19], [2.99, 6.13, 20.19], [4.49, 4.68, 20.32], [1.5, 4.68, 20.32], [0.0, 6.13, 20.44], [0.0, 3.22, 20.44], [2.99, 1.56, 21.26], [4.59, 4.68, 22.48], [1.4, 4.68, 22.48], [0.0, 0.0, 22.48], [0.0, 3.12, 22.48], [1.4, 1.56, 22.49], [4.59, 1.56, 22.49], [2.99, 4.68, 23.7], [0.0, 0.11, 24.52], [0.0, 3.01, 24.52], [1.5, 1.56, 24.65], [4.49, 1.56, 24.65], [2.99, 3.01, 24.77], [2.99, 0.11, 24.77], [0.0, 4.68, 25.59], [1.59, 1.57, 26.83], [4.4, 1.56, 26.83], [3.01, 3.12, 26.82], [2.99, 0.02, 26.79], [4.4, 4.67, 26.84], [1.59, 4.67, 26.85], [0.01, 1.56, 28.09], [3.0, 3.23, 28.86], [2.98, 6.12, 28.84], [4.46, 4.65, 29.1], [1.45, 4.68, 29.0], [5.92, 6.17, 29.14], [5.95, 3.2, 29.2], [3.09, 1.57, 29.87], [4.65, 4.67, 31.31], [1.4, 4.76, 31.05], [0.01, 12.4, 31.22], [0.07, 3.1, 31.26], [1.46, 1.48, 31.06], [4.62, 1.52, 31.32], [2.98, 10.91, 6.98], [5.98, 6.36, 7.23], [5.98, 9.23, 7.23], [1.31, 7.79, 7.37], [4.67, 7.79, 7.37], [2.99, 9.15, 7.42], [2.99, 6.44, 7.42], [5.98, 10.91, 8.1], [1.61, 7.79, 9.53], [4.38, 7.79, 9.53], [2.99, 9.33, 9.53], [2.99, 6.25, 9.53], [4.35, 10.91, 9.46], [1.63, 10.91, 9.46], [0.0, 7.79, 10.73], [2.99, 9.47, 11.56], [2.99, 12.36, 11.56], [4.49, 10.91, 11.66], [1.5, 10.91, 11.66], [0.0, 12.37, 11.78], [0.0, 9.46, 11.78], [2.99, 7.79, 12.6], [4.59, 10.91, 13.82], [1.4, 10.91, 13.82], [0.0, 6.24, 13.82], [0.0, 9.35, 13.82], [1.4, 7.79, 13.83], [4.59, 7.79, 13.83], [2.99, 10.91, 15.04], [0.0, 6.34, 15.86], [0.0, 9.25, 15.86], [1.5, 7.79, 15.99], [4.49, 7.79, 15.99], [2.99, 9.25, 16.11], [2.99, 6.34, 16.11], [0.0, 10.91, 16.93], [1.59, 7.79, 18.15], [4.39, 7.79, 18.15], [2.99, 9.35, 18.15], [2.99, 6.24, 18.15], [4.39, 10.91, 18.16], [1.59, 10.91, 18.16], [0.0, 7.79, 19.37], [2.99, 9.46, 20.19], [2.99, 12.37, 20.19], [4.49, 10.91, 20.32], [1.5, 10.91, 20.32], [0.0, 12.37, 20.44], [0.0, 9.46, 20.44], [2.99, 7.79, 21.26], [4.59, 10.91, 22.48], [1.4, 10.91, 22.48], [0.0, 6.24, 22.48], [0.0, 9.35, 22.48], [1.4, 7.79, 22.49], [4.59, 7.79, 22.49], [2.99, 10.91, 23.7], [0.0, 6.34, 24.52], [0.0, 9.25, 24.52], [1.5, 7.79, 24.65], [4.49, 7.79, 24.65], [2.99, 9.25, 24.77], [2.99, 6.34, 24.77], [0.0, 10.91, 25.59], [1.61, 7.78, 26.79], [4.37, 7.79, 26.78], [2.99, 9.36, 26.79], [3.0, 6.21, 26.8], [4.38, 10.93, 26.8], [1.6, 10.93, 26.82], [5.98, 7.72, 27.93], [3.01, 9.49, 28.83], [3.02, 12.37, 28.85], [4.49, 10.96, 28.91], [1.53, 10.96, 28.97], [5.97, 12.34, 29.17], [5.97, 9.47, 28.85], [2.98, 7.79, 29.8], [4.63, 10.77, 31.26], [1.38, 10.72, 31.11], [5.95, 6.28, 31.18], [5.94, 9.29, 30.81], [1.44, 7.92, 31.11], [4.54, 7.87, 31.17], [2.62, 1.13, 48.94], [1.51, 11.52, 49.02], [4.29, 11.52, 49.0], [0.03, 11.52, 47.2], [1.29, 1.13, 47.11], [4.27, 1.13, 47.08], [2.54, 1.13, 45.06], [1.29, 11.52, 45.1], [4.26, 11.52, 45.11], [5.95, 11.51, 43.11], [1.22, 1.13, 43.12], [4.25, 1.13, 43.12], [2.53, 1.15, 41.13], [1.28, 11.53, 41.13], [4.24, 11.52, 41.13], [5.95, 11.51, 39.15], [1.22, 1.13, 39.15], [4.25, 1.13, 39.15], [2.55, 1.14, 37.19], [1.23, 11.45, 37.11], [4.2, 11.48, 37.18], [5.85, 11.57, 35.16], [1.31, 1.2, 35.28], [4.35, 1.13, 35.36], [2.51, 1.23, 33.31], [0.52, 12.31, 33.13], [3.5, 11.56, 33.85], [2.62, 5.29, 48.94], [1.51, 3.2, 49.02], [4.29, 3.2, 49.0], [0.03, 3.21, 47.2], [1.29, 5.29, 47.11], [4.27, 5.28, 47.08], [2.54, 5.29, 45.06], [1.29, 3.21, 45.1], [4.26, 3.2, 45.11], [5.95, 3.2, 43.11], [1.22, 5.29, 43.12], [4.25, 5.29, 43.12], [2.53, 5.31, 41.13], [1.28, 3.21, 41.13], [4.24, 3.21, 41.13], [5.95, 3.2, 39.15], [1.22, 5.29, 39.15], [4.25, 5.29, 39.15], [2.55, 5.29, 37.16], [1.27, 3.22, 37.23], [4.2, 3.21, 37.23], [5.89, 3.23, 35.27], [1.35, 5.19, 35.22], [4.37, 5.3, 35.35], [2.51, 5.17, 33.18], [0.87, 3.14, 33.14], [3.75, 3.22, 33.81], [2.62, 9.45, 48.94], [1.51, 7.36, 49.02], [4.29, 7.36, 49.0], [0.03, 7.37, 47.2], [1.29, 9.44, 47.11], [4.27, 9.44, 47.08], [2.54, 9.44, 45.06], [1.29, 7.36, 45.1], [4.26, 7.36, 45.11], [5.95, 7.36, 43.11], [1.22, 9.45, 43.12], [4.25, 9.44, 43.12], [2.53, 9.46, 41.13], [1.28, 7.37, 41.13], [4.24, 7.37, 41.13], [5.95, 7.36, 39.15], [1.22, 9.45, 39.15], [4.25, 9.44, 39.15], [2.5, 9.44, 37.06], [1.23, 7.43, 37.09], [4.2, 7.41, 37.17], [5.85, 7.31, 35.12], [1.31, 9.46, 34.74], [4.37, 9.43, 35.13], [2.75, 9.51, 32.96], [0.4, 6.48, 33.1], [3.4, 7.36, 33.79]], "relaxed_positions_A": [[2.98, 4.68, 6.98], [5.98, 0.12, 7.23], [5.98, 2.99, 7.23], [1.31, 1.56, 7.37], [4.67, 1.56, 7.37], [2.99, 2.91, 7.42], [2.99, 0.2, 7.42], [5.98, 4.68, 8.1], [1.61, 1.56, 9.53], [4.38, 1.56, 9.53], [2.99, 3.1, 9.53], [2.99, 0.02, 9.53], [4.35, 4.68, 9.46], [1.63, 4.68, 9.46], [0.0, 1.56, 10.73], [2.99, 3.23, 11.56], [2.99, 6.12, 11.56], [4.49, 4.68, 11.66], [1.5, 4.68, 11.66], [0.0, 6.13, 11.78], [0.0, 3.22, 11.78], [2.99, 1.56, 12.6], [4.59, 4.68, 13.82], [1.4, 4.68, 13.82], [0.0, 0.0, 13.82], [0.0, 3.12, 13.82], [1.4, 1.56, 13.83], [4.59, 1.56, 13.83], [2.99, 4.68, 15.04], [0.0, 0.11, 15.86], [0.0, 3.01, 15.86], [1.5, 1.56, 15.99], [4.49, 1.56, 15.99], [2.99, 3.01, 16.11], [2.99, 0.11, 16.11], [0.0, 4.68, 16.93], [1.59, 1.56, 18.15], [4.39, 1.56, 18.15], [2.99, 3.12, 18.15], [2.99, 0.0, 18.15], [4.39, 4.68, 18.16], [1.59, 4.68, 18.16], [0.0, 1.56, 19.37], [2.99, 3.22, 20.19], [2.99, 6.13, 20.19], [4.49, 4.68, 20.32], [1.5, 4.68, 20.32], [0.0, 6.13, 20.44], [0.0, 3.22, 20.44], [2.99, 1.56, 21.26], [4.59, 4.68, 22.48], [1.4, 4.68, 22.48], [0.0, 0.0, 22.48], [0.0, 3.12, 22.48], [1.4, 1.56, 22.49], [4.59, 1.56, 22.49], [2.99, 4.68, 23.7], [0.0, 0.11, 24.52], [0.0, 3.01, 24.52], [1.5, 1.56, 24.65], [4.49, 1.56, 24.65], [2.99, 3.01, 24.77], [2.99, 0.11, 24.77], [0.0, 4.68, 25.59], [1.59, 1.57, 26.82], [4.4, 1.56, 26.82], [3.01, 3.12, 26.82], [2.99, 0.02, 26.8], [4.4, 4.67, 26.83], [1.59, 4.67, 26.84], [0.01, 1.57, 28.09], [3.0, 3.23, 28.86], [2.98, 6.12, 28.84], [4.45, 4.65, 29.12], [1.44, 4.68, 29.0], [5.92, 6.17, 29.13], [5.95, 3.19, 29.2], [3.09, 1.57, 29.89], [4.64, 4.67, 31.3], [1.39, 4.76, 31.04], [0.01, 12.39, 31.22], [0.07, 3.09, 31.27], [1.46, 1.47, 31.05], [4.62, 1.51, 31.32], [2.98, 10.91, 6.98], [5.98, 6.36, 7.23], [5.98, 9.23, 7.23], [1.31, 7.79, 7.37], [4.67, 7.79, 7.37], [2.99, 9.15, 7.42], [2.99, 6.44, 7.42], [5.98, 10.91, 8.1], [1.61, 7.79, 9.53], [4.38, 7.79, 9.53], [2.99, 9.33, 9.53], [2.99, 6.25, 9.53], [4.35, 10.91, 9.46], [1.63, 10.91, 9.46], [0.0, 7.79, 10.73], [2.99, 9.47, 11.56], [2.99, 12.36, 11.56], [4.49, 10.91, 11.66], [1.5, 10.91, 11.66], [0.0, 12.37, 11.78], [0.0, 9.46, 11.78], [2.99, 7.79, 12.6], [4.59, 10.91, 13.82], [1.4, 10.91, 13.82], [0.0, 6.24, 13.82], [0.0, 9.35, 13.82], [1.4, 7.79, 13.83], [4.59, 7.79, 13.83], [2.99, 10.91, 15.04], [0.0, 6.34, 15.86], [0.0, 9.25, 15.86], [1.5, 7.79, 15.99], [4.49, 7.79, 15.99], [2.99, 9.25, 16.11], [2.99, 6.34, 16.11], [0.0, 10.91, 16.93], [1.59, 7.79, 18.15], [4.39, 7.79, 18.15], [2.99, 9.35, 18.15], [2.99, 6.24, 18.15], [4.39, 10.91, 18.16], [1.59, 10.91, 18.16], [0.0, 7.79, 19.37], [2.99, 9.46, 20.19], [2.99, 12.37, 20.19], [4.49, 10.91, 20.32], [1.5, 10.91, 20.32], [0.0, 12.37, 20.44], [0.0, 9.46, 20.44], [2.99, 7.79, 21.26], [4.59, 10.91, 22.48], [1.4, 10.91, 22.48], [0.0, 6.24, 22.48], [0.0, 9.35, 22.48], [1.4, 7.79, 22.49], [4.59, 7.79, 22.49], [2.99, 10.91, 23.7], [0.0, 6.34, 24.52], [0.0, 9.25, 24.52], [1.5, 7.79, 24.65], [4.49, 7.79, 24.65], [2.99, 9.25, 24.77], [2.99, 6.34, 24.77], [0.0, 10.91, 25.59], [1.61, 7.78, 26.78], [4.37, 7.78, 26.77], [2.99, 9.36, 26.79], [3.0, 6.21, 26.8], [4.38, 10.93, 26.79], [1.6, 10.93, 26.81], [5.98, 7.71, 27.92], [3.01, 9.49, 28.82], [3.02, 12.38, 28.84], [4.49, 10.97, 28.92], [1.53, 10.96, 28.97], [5.97, 12.35, 29.16], [5.96, 9.47, 28.83], [2.98, 7.79, 29.8], [4.63, 10.77, 31.22], [1.38, 10.71, 31.08], [5.95, 6.28, 31.19], [5.94, 9.29, 30.79], [1.43, 7.91, 31.08], [4.54, 7.87, 31.15], [2.62, 1.13, 48.95], [1.51, 11.51, 49.02], [4.29, 11.51, 49.0], [0.03, 11.52, 47.2], [1.29, 1.12, 47.11], [4.27, 1.12, 47.09], [2.54, 1.12, 45.06], [1.29, 11.52, 45.11], [4.26, 11.51, 45.11], [5.95, 11.51, 43.12], [1.22, 1.13, 43.12], [4.25, 1.12, 43.12], [2.53, 1.14, 41.14], [1.28, 11.52, 41.14], [4.24, 11.52, 41.14], [5.95, 11.51, 39.15], [1.22, 1.13, 39.15], [4.25, 1.12, 39.15], [2.55, 1.13, 37.2], [1.24, 11.44, 37.11], [4.21, 11.47, 37.18], [5.86, 11.57, 35.17], [1.3, 1.19, 35.27], [4.34, 1.13, 35.34], [2.5, 1.22, 33.31], [0.53, 12.28, 33.12], [3.53, 11.56, 33.8], [2.62, 5.28, 48.95], [1.51, 3.2, 49.02], [4.29, 3.2, 49.0], [0.03, 3.2, 47.2], [1.29, 5.28, 47.11], [4.27, 5.28, 47.09], [2.54, 5.28, 45.06], [1.29, 3.2, 45.11], [4.26, 3.2, 45.11], [5.95, 3.19, 43.12], [1.22, 5.28, 43.12], [4.25, 5.28, 43.12], [2.53, 5.3, 41.14], [1.28, 3.21, 41.14], [4.24, 3.2, 41.14], [5.95, 3.19, 39.15], [1.22, 5.28, 39.15], [4.25, 5.28, 39.15], [2.55, 5.28, 37.18], [1.28, 3.21, 37.22], [4.21, 3.2, 37.23], [5.89, 3.22, 35.27], [1.35, 5.19, 35.22], [4.36, 5.3, 35.34], [2.5, 5.17, 33.19], [0.88, 3.13, 33.13], [3.76, 3.22, 33.79], [2.62, 9.44, 48.95], [1.51, 7.35, 49.02], [4.29, 7.35, 49.0], [0.03, 7.36, 47.2], [1.29, 9.44, 47.11], [4.27, 9.44, 47.09], [2.54, 9.44, 45.06], [1.29, 7.36, 45.11], [4.26, 7.36, 45.11], [5.95, 7.35, 43.12], [1.22, 9.44, 43.12], [4.25, 9.44, 43.12], [2.53, 9.46, 41.14], [1.28, 7.36, 41.14], [4.24, 7.36, 41.14], [5.95, 7.35, 39.15], [1.22, 9.44, 39.15], [4.25, 9.44, 39.15], [2.51, 9.43, 37.08], [1.24, 7.42, 37.09], [4.21, 7.4, 37.17], [5.86, 7.3, 35.14], [1.3, 9.45, 34.73], [4.36, 9.43, 35.12], [2.74, 9.5, 32.97], [0.4, 6.5, 33.1], [3.42, 7.35, 33.75]], "largest_force_eV_per_A": 0.018}, "notes_on_the_results": {"warnings": ["In the slab of LaOF, the elements' potentials have shifted from the bulk's by amounts that differ by 0.28 eV, and their mean places its edges.", "The joined cell has rearranged, moving an atom of O in LaOF by 1.2 Å, and another search could end elsewhere."]}, "run_times": ["structure search with the learned potential PET-MAD and D3 (249 atoms): 732 s on 16 vCPUs (AMD EPYC).", "r²SCAN+rVV10 potentials and edges of a bulk crystal in our DFT code, 2 runs (6 to 14 atoms): 4 to 10 s each on 16 vCPUs (AMD EPYC).", "HSE06 band edges of a bulk crystal in our DFT code, 2 runs (6 to 14 atoms): 8 to 15 s each on 16 vCPUs (AMD EPYC).", "r²SCAN+rVV10 relaxation of a slab in our DFT code, 5 runs (81 to 249 atoms): 176 to 1,622 s each on 16 vCPUs (AMD EPYC, Intel Xeon).", "r²SCAN+rVV10 single point of a slab in our DFT code, 5 runs (81 to 249 atoms): 73 to 430 s each on 16 vCPUs (AMD EPYC, Intel Xeon)."]}